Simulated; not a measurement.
{"material": "P2₁/c XeF₄(10-2) on R-3m CdCN₂(11-20)", "family": "junctions of semiconductors and insulators", "design": {"substrate": "CdCN2", "film": "XeF4", "fit": 1}, "method": "One abrupt interface between two stoichiometric slabs in vacuum, at 0 K, with the film strained to the substrate. Indices are on the axes of each space group's standard setting. Each crystal was relaxed beforehand in r²SCAN+rVV10 in VASP. The learned potential PET-MAD ranked its faces and endings, and with D3 chose the arrangement, and but for magnetic metals and some other magnets set the film's thinning and inner displacements and each slab's far face, which DFT holds as they are. r²SCAN+rVV10 in our DFT code (PAW, 480 eV, dipole correction) relaxed up to 6 Å on each side of the interface, and the same atoms of each slab alone, for up to three pairs of endings. The values are those of the pair with the highest work of separation less the cost of its two cuts, which is the potential's less what the bare slabs gain in DFT. Band edges are those of the unstrained bulk crystals in HSE06, plus any spin–orbit shift from r²SCAN in VASP, lined up by the atoms' potentials in each slab's middle, and followed to the interface along any field there.", "check_against_measurements": {"summary": "The valence offsets were compared with published measurements on 103 pairs, whatever face was measured, and the conduction offsets on 40, many of them derived from measured gaps. They were 0.91 and 0.93 eV off (root mean square). Half of the valence offsets were within 0.38 eV, but 19 missed by over 1 eV, and the worst by 3.9 eV. Sorted afterwards, those with a face that is said to be made neutral by a partly filled plane, or with a warning of a field, did no better than predicting no change, and those with a gap of over 6 eV were about 1.2 eV off. The work and the dipole are unchecked. About a fifth of the library was added after this comparison: most of its magnets, ordered alloys and semimetals, every crystal of over 24 atoms, and those with Pr, Nd or a noble gas.", "properties": {"valence offset": {"bar": "missed, with a mean error in a change of 0.92 eV, against a bar of 0.35 and 1.76 for predicting no change", "least_change_taken_as_resolved": "0.95 eV"}, "conduction offset": {"bar": "missed, with a mean error in a change of 0.70 eV, against a bar of 0.35 and 1.42 for predicting no change", "least_change_taken_as_resolved": "0.95 eV"}}}, "known_limit": "Our DFT code often warns that a k-mesh, which is shifted off Γ, lacks the crystal's symmetry. For 107 bulk crystals with that warning, the HSE06 gaps were within 0.1 eV of VASP's. Its effect on the slabs is untested.", "warnings": ["Nothing tests how far the two crystals would react in time, or whether this interface could be grown. Other faces, endings or oxygen contents can give very different values."], "caution": "Some of these results are doubtful; see the notes after them.", "substrate": {"formula": "CdCN2", "space_group": "R-3m", "lattice_lengths_A": [3.533, 3.533, 14.586], "face": "(11-20)", "cells_in_the_ending": 1, "outer_planes_before_relaxing": "CdCN₂, CdCN₂ at 1.8 Å", "on_the_relaxed_bare_face": "each element's outermost atom lies at a depth of 0.0 Å for C, 0.0 Å for N and 0.1 Å for Cd", "hse06_gap_eV": 3.6, "r2scan_rvv10_gap_without_spin_orbit_coupling_eV": 2.73, "spin_orbit_coupling_included": true, "bare_ionisation_energy_eV": 5.53, "bare_electron_affinity_eV": 1.93}, "film": {"formula": "XeF4", "space_group": "P2_1/c", "lattice_lengths_A": [4.811, 5.646, 6.76], "face": "(10-2)", "cells_in_the_ending": 1, "outer_planes_before_relaxing": "F₂, F₂ at 1.4 Å, Xe₂ at 1.9 Å, F₂ at 2.3 Å", "on_the_relaxed_bare_face": "each element's outermost atom lies at a depth of 0.0 Å for F and 1.9 Å for Xe", "note": "The lattice lengths are the unstrained crystal's, and the bare levels the strained film's.", "hse06_gap_eV": 4.65, "r2scan_rvv10_gap_without_spin_orbit_coupling_eV": 3.49, "spin_orbit_coupling_included": true, "bare_ionisation_energy_eV": 9.93, "bare_electron_affinity_eV": 5.29}, "fit": "2 cells of XeF₄(10-2) on 3 of CdCN₂(11-20), with [2-11] along [4-40-1], in 89.3 Å² and 252 atoms; the film is strained by +1.2% and −4.6% in the plane and +1.0% along its normal", "values": {"valence_offset_eV": -2.82, "conduction_offset_eV": -1.77, "work_of_separation_J_per_m2": 0.7, "shortest_distance_across_A": 2.2, "interface_dipole_eV": 1.58, "alignment": "staggered (type II), with the lower conduction edge in XeF₄ and the higher valence edge in CdCN₂"}, "standard_errors": {}, "definitions": {"valence_offset_eV": "The film's valence edge less the substrate's.", "conduction_offset_eV": "The film's conduction edge less the substrate's.", "work_of_separation_J_per_m2": "The energy to part the interface into two relaxed slabs, with the film still strained.", "shortest_distance_across_A": "The shortest distance between an atom of the substrate and one of the film.", "interface_dipole_eV": "How far joining raises the film's levels against the substrate's, from where a common vacuum level puts them."}, "search": ["the learned potential PET-MAD, with D3's dispersion, relaxed 32 placings, and has a work of separation of 0.84 J/m² for this one", "CdCN₂ ends, before relaxing and in one cell of its face, in CdCN₂, CdCN₂ at 1.8 Å", "XeF₄ ends, before relaxing and in one cell of its face, in F₂, F₂ at 1.4 Å, Xe₂ at 1.9 Å, F₂ at 2.3 Å"], "other_endings": [], "bonding": "shortest distance across 2.20 Å (F–Cd, the film's atom first); contacts within 1.17 times their covalent radii and 0.7 Å of both atoms' shortest: F–Cd 4.5 per nm² at 2.20–2.32 Å", "structure": {"cell_A": [[-7.64, 5.643, 0.0], [-8.178, -5.643, 0.0], [0.0, 0.0, 53.76]], "symbols": "Cd C N N Cd C N N Cd C N N Cd C N N Cd C N N Cd C N N Cd C N N Cd C N N Cd C N N Cd C N N Cd C N N Cd C N N Cd C N N Cd C N N Cd C N N Cd C N N Cd C N N Cd C N N Cd C N N Cd C N N Cd C N N Cd C N N Cd C N N Cd C N N Cd C N N Cd C N N Cd C N N Cd C N N Cd C N N Cd C N N Cd C N N Cd C N N Cd C N N F F F F Xe Xe F F F F F F F F Xe Xe F F F F F F F F Xe Xe F F F F F F F F Xe Xe F F F F F F F F Xe Xe F F F F F F F F Xe Xe F F F F F F F F Xe Xe F F F F F F F F Xe Xe F F F F F F F F Xe Xe F F F F F F F F Xe Xe F F F F F F F F Xe Xe F F F F F F F F Xe Xe F F F F", "substrate_atoms": 132, "positions_from_the_learned_potential_A": [[-5.27, -0.0, 6.95], [-9.09, 2.82, 6.74], [-8.07, 3.51, 6.75], [-10.1, 2.12, 6.75], [-6.45, 2.82, 8.37], [-7.9, 0.0, 8.55], [-6.82, 0.57, 8.57], [-3.71, -0.57, 8.57], [-5.27, 0.0, 10.3], [-9.09, 2.82, 10.25], [-7.97, 3.31, 10.24], [-10.22, 2.33, 10.24], [-6.46, 2.82, 12.01], [-7.91, 0.0, 12.01], [-6.77, 0.48, 12.01], [-3.77, -0.48, 12.01], [-5.27, 0.0, 13.78], [-9.09, 2.82, 13.78], [-7.96, 3.3, 13.78], [-10.23, 2.35, 13.78], [-6.46, 2.82, 15.55], [-7.91, 0.0, 15.55], [-6.77, 0.48, 15.55], [-3.77, -0.48, 15.55], [-5.27, 0.0, 17.31], [-9.09, 2.82, 17.31], [-7.96, 3.3, 17.31], [-10.23, 2.35, 17.31], [-6.46, 2.82, 19.08], [-7.91, 0.0, 19.08], [-6.77, 0.48, 19.08], [-3.77, -0.48, 19.08], [-5.25, -0.03, 20.91], [-9.09, 2.82, 20.79], [-7.96, 3.31, 20.81], [-10.21, 2.35, 20.79], [-6.46, 2.82, 22.69], [-7.87, 0.0, 22.45], [-6.77, 0.55, 22.5], [-3.67, -0.64, 22.44], [-9.92, -0.22, 24.74], [-9.04, 2.7, 24.26], [-8.05, 3.42, 24.25], [-10.03, 1.98, 24.22], [-15.81, -0.0, 6.95], [-11.99, -2.82, 6.74], [-10.98, -2.13, 6.75], [-4.83, 2.12, 6.75], [-9.36, -2.82, 8.37], [-2.63, 0.0, 8.55], [-1.55, 0.57, 8.57], [-14.26, -0.57, 8.57], [-15.82, 0.0, 10.3], [-3.82, 2.82, 10.25], [-10.87, -2.33, 10.24], [-4.95, 2.33, 10.24], [-9.36, -2.82, 12.01], [-2.64, 0.0, 12.01], [-1.5, 0.48, 12.01], [-14.32, -0.48, 12.01], [-8.18, -5.64, 13.78], [-12.0, -2.82, 13.78], [-10.86, -2.35, 13.78], [-4.95, 2.35, 13.78], [-9.36, -2.82, 15.55], [-2.64, 0.0, 15.55], [-1.5, 0.48, 15.55], [-14.32, -0.48, 15.55], [-8.18, -5.64, 17.31], [-12.0, -2.82, 17.31], [-10.86, -2.35, 17.31], [-4.95, 2.35, 17.31], [-9.36, -2.82, 19.08], [-2.64, 0.0, 19.08], [-1.5, 0.48, 19.08], [-14.32, -0.48, 19.08], [-7.64, 5.64, 20.87], [-3.83, 2.83, 20.77], [-10.88, -2.33, 20.77], [-4.95, 2.33, 20.78], [-9.41, -2.82, 22.61], [-2.6, -0.07, 22.51], [-1.52, 0.52, 22.58], [-14.34, -0.54, 22.58], [-5.61, 0.06, 24.79], [-12.02, -2.74, 24.12], [-11.04, -2.01, 24.02], [-4.82, 2.18, 24.11], [-10.54, -0.0, 6.95], [-6.72, -2.82, 6.74], [-5.71, -2.13, 6.75], [-7.74, -3.52, 6.75], [-11.73, 2.82, 8.37], [-13.17, 0.0, 8.55], [-12.09, 0.57, 8.57], [-8.98, -0.57, 8.57], [-10.54, 0.0, 10.3], [-6.73, -2.82, 10.25], [-5.6, -2.33, 10.24], [-7.85, -3.31, 10.24], [-4.09, -2.82, 12.01], [-13.18, 0.0, 12.01], [-12.05, 0.48, 12.01], [-9.04, -0.48, 12.01], [-10.55, 0.0, 13.78], [-6.73, -2.82, 13.78], [-5.59, -2.35, 13.78], [-7.86, -3.3, 13.78], [-4.09, -2.82, 15.55], [-13.18, 0.0, 15.55], [-12.05, 0.48, 15.55], [-9.04, -0.48, 15.55], [-10.55, 0.0, 17.31], [-6.73, -2.82, 17.31], [-5.59, -2.35, 17.31], [-7.86, -3.3, 17.31], [-4.09, -2.82, 19.08], [-13.18, 0.0, 19.08], [-12.05, 0.48, 19.08], [-9.04, -0.48, 19.08], [-10.56, 0.02, 20.91], [-6.76, -2.82, 20.75], [-5.65, -2.32, 20.71], [-7.88, -3.33, 20.79], [-11.66, 2.79, 22.86], [-13.25, 0.05, 22.49], [-12.19, 0.63, 22.38], [-8.96, -0.54, 22.43], [-0.03, 0.01, 24.3], [-6.79, -2.77, 24.12], [-5.76, -2.12, 24.07], [-7.84, -3.39, 24.14], [-9.4, 3.4, 46.98], [-13.35, 0.54, 47.02], [-11.07, 1.09, 45.53], [-7.03, 2.8, 45.64], [-8.85, 3.36, 45.1], [-5.02, 0.53, 45.11], [-14.79, -0.02, 44.75], [-3.04, -1.72, 44.62], [-5.52, -2.33, 43.45], [-9.27, 0.57, 43.46], [-8.34, 3.36, 43.19], [-4.61, 0.48, 43.17], [-7.03, 1.17, 41.94], [-10.88, 2.62, 42.0], [-5.02, -2.32, 41.53], [-0.91, 0.46, 41.53], [-2.71, -0.26, 41.13], [-6.53, 4.03, 41.03], [-8.92, 3.13, 39.97], [-12.96, 0.54, 39.99], [-4.52, -2.26, 39.61], [-0.47, 0.32, 39.6], [-10.66, 1.34, 38.57], [-6.59, 2.36, 38.64], [-8.26, 3.26, 38.11], [-4.44, 0.43, 38.12], [-6.14, -0.48, 37.66], [-2.29, -1.5, 37.6], [-4.64, -2.51, 36.61], [-8.41, 0.54, 36.64], [-7.61, 3.39, 36.26], [-3.83, 0.32, 36.24], [-6.38, -4.3, 35.21], [-9.95, 2.36, 35.28], [-3.98, -2.38, 34.75], [-8.07, -5.21, 34.76], [-1.59, -0.48, 34.31], [-5.65, -1.5, 34.24], [-7.74, 3.13, 33.25], [-11.77, 0.54, 33.28], [-3.33, -2.26, 32.9], [-15.1, 0.32, 32.88], [-9.52, 1.18, 31.61], [-5.77, -3.33, 31.84], [-7.25, 3.2, 31.33], [-3.44, 0.33, 31.36], [-5.11, -0.7, 31.18], [-9.01, 3.94, 30.83], [-11.66, 2.84, 29.15], [-6.61, 0.46, 29.39], [-6.8, 3.29, 29.38], [-3.13, 0.06, 29.41], [-13.12, 0.61, 28.34], [-9.49, 3.68, 27.75], [-3.79, -2.03, 27.36], [-14.97, 0.38, 27.75], [-0.79, 0.24, 26.47], [-5.74, -2.28, 27.04], [-3.38, -1.22, 25.52], [-7.8, -0.11, 25.15], [-9.67, -2.24, 46.98], [-5.44, 0.54, 47.02], [-3.16, 1.09, 45.53], [-7.3, -2.84, 45.64], [-9.12, -2.28, 45.1], [-12.93, 0.53, 45.11], [-6.88, -0.02, 44.75], [-10.95, -1.72, 44.62], [-5.25, 3.31, 43.45], [-1.36, 0.57, 43.46], [-8.61, -2.28, 43.19], [-12.52, 0.48, 43.17], [-7.3, -4.48, 41.94], [-11.15, -3.02, 42.0], [-4.75, 3.33, 41.53], [-8.82, 0.46, 41.53], [-10.62, -0.26, 41.13], [-6.8, -1.62, 41.03], [-9.19, -2.51, 39.97], [-5.05, 0.54, 39.99], [-12.42, -2.26, 39.61], [-8.38, 0.32, 39.6], [-2.75, 1.34, 38.57], [-6.86, -3.29, 38.64], [-8.53, -2.38, 38.11], [-12.35, 0.43, 38.12], [-14.05, -0.48, 37.66], [-10.2, -1.5, 37.6], [-4.37, 3.13, 36.61], [-8.68, -5.1, 36.64], [-7.88, -2.26, 36.26], [-11.74, 0.32, 36.24], [-6.11, 1.34, 35.21], [-10.22, -3.29, 35.28], [-11.89, -2.38, 34.75], [-7.8, 0.43, 34.76], [-9.5, -0.48, 34.31], [-13.56, -1.5, 34.24], [-8.01, -2.51, 33.25], [-3.87, 0.54, 33.28], [-11.24, -2.26, 32.9], [-7.2, 0.32, 32.88], [-9.89, -4.36, 31.6], [-5.49, 2.41, 31.79], [-7.5, -2.5, 31.34], [-11.3, 0.33, 31.37], [-13.04, -0.54, 31.07], [-9.19, -1.61, 30.78], [-4.0, 2.8, 29.43], [-7.67, -5.23, 29.69], [-6.98, -2.49, 29.42], [-10.88, 0.05, 29.44], [-5.1, 0.51, 26.76], [-9.53, -3.62, 28.78], [-11.0, -2.65, 27.87], [-8.08, 0.49, 28.08], [-9.84, 0.52, 26.9], [-12.38, -1.62, 26.88], [-9.66, -2.37, 26.38], [-14.1, 0.27, 25.87]], "relaxed_positions_A": [[-5.27, -0.0, 6.95], [-9.09, 2.82, 6.74], [-8.07, 3.51, 6.75], [-10.1, 2.12, 6.75], [-6.45, 2.82, 8.37], [-7.9, 0.0, 8.55], [-6.82, 0.57, 8.57], [-3.71, -0.57, 8.57], [-5.27, 0.0, 10.3], [-9.09, 2.82, 10.25], [-7.97, 3.31, 10.24], [-10.22, 2.33, 10.24], [-6.46, 2.82, 12.01], [-7.91, 0.0, 12.01], [-6.77, 0.48, 12.01], [-3.77, -0.48, 12.01], [-5.27, 0.0, 13.78], [-9.09, 2.82, 13.78], [-7.96, 3.3, 13.78], [-10.23, 2.35, 13.78], [-6.46, 2.82, 15.55], [-7.91, 0.0, 15.55], [-6.77, 0.48, 15.55], [-3.77, -0.48, 15.55], [-5.27, 0.0, 17.31], [-9.09, 2.82, 17.31], [-7.96, 3.3, 17.31], [-10.23, 2.35, 17.31], [-6.46, 2.82, 19.08], [-7.91, 0.0, 19.08], [-6.77, 0.48, 19.08], [-3.77, -0.48, 19.08], [-5.27, -0.02, 20.84], [-9.13, 2.84, 20.82], [-7.99, 3.31, 20.79], [-10.26, 2.37, 20.85], [-6.5, 2.87, 22.65], [-7.93, 0.02, 22.38], [-6.84, 0.58, 22.38], [-3.9, -0.57, 22.63], [-9.96, -0.13, 24.57], [-9.11, 2.76, 24.21], [-8.1, 3.44, 24.16], [-10.13, 2.07, 24.24], [-15.81, -0.0, 6.95], [-11.99, -2.82, 6.74], [-10.98, -2.13, 6.75], [-4.83, 2.12, 6.75], [-9.36, -2.82, 8.37], [-2.63, 0.0, 8.55], [-1.55, 0.57, 8.57], [-14.26, -0.57, 8.57], [-15.82, 0.0, 10.3], [-3.82, 2.82, 10.25], [-10.87, -2.33, 10.24], [-4.95, 2.33, 10.24], [-9.36, -2.82, 12.01], [-2.64, 0.0, 12.01], [-1.5, 0.48, 12.01], [-14.32, -0.48, 12.01], [-8.18, -5.64, 13.78], [-12.0, -2.82, 13.78], [-10.86, -2.35, 13.78], [-4.95, 2.35, 13.78], [-9.36, -2.82, 15.55], [-2.64, 0.0, 15.55], [-1.5, 0.48, 15.55], [-14.32, -0.48, 15.55], [-8.18, -5.64, 17.31], [-12.0, -2.82, 17.31], [-10.86, -2.35, 17.31], [-4.95, 2.35, 17.31], [-9.36, -2.82, 19.08], [-2.64, 0.0, 19.08], [-1.5, 0.48, 19.08], [-14.32, -0.48, 19.08], [-7.69, 5.64, 20.88], [-3.84, 2.83, 20.78], [-10.88, -2.35, 20.77], [-4.98, 2.36, 20.8], [-9.43, -2.85, 22.62], [-2.8, -0.04, 22.58], [-1.69, 0.49, 22.53], [-14.41, -0.47, 22.62], [-5.64, 0.02, 24.36], [-12.05, -2.72, 24.12], [-11.03, -2.03, 24.07], [-4.88, 2.23, 24.11], [-10.54, -0.0, 6.95], [-6.72, -2.82, 6.74], [-5.71, -2.13, 6.75], [-7.74, -3.52, 6.75], [-11.73, 2.82, 8.37], [-13.17, 0.0, 8.55], [-12.09, 0.57, 8.57], [-8.98, -0.57, 8.57], [-10.54, 0.0, 10.3], [-6.73, -2.82, 10.25], [-5.6, -2.33, 10.24], [-7.85, -3.31, 10.24], [-4.09, -2.82, 12.01], [-13.18, 0.0, 12.01], [-12.05, 0.48, 12.01], [-9.04, -0.48, 12.01], [-10.55, 0.0, 13.78], [-6.73, -2.82, 13.78], [-5.59, -2.35, 13.78], [-7.86, -3.3, 13.78], [-4.09, -2.82, 15.55], [-13.18, 0.0, 15.55], [-12.05, 0.48, 15.55], [-9.04, -0.48, 15.55], [-10.55, 0.0, 17.31], [-6.73, -2.82, 17.31], [-5.59, -2.35, 17.31], [-7.86, -3.3, 17.31], [-4.09, -2.82, 19.08], [-13.18, 0.0, 19.08], [-12.05, 0.48, 19.08], [-9.04, -0.48, 19.08], [-10.61, 0.01, 20.87], [-6.75, -2.85, 20.8], [-5.62, -2.38, 20.78], [-7.89, -3.33, 20.83], [-11.77, 2.76, 22.77], [-13.28, 0.03, 22.55], [-12.17, 0.52, 22.49], [-9.01, -0.54, 22.4], [-0.38, -0.03, 24.46], [-6.88, -2.93, 24.2], [-5.84, -2.3, 24.17], [-7.94, -3.55, 24.21], [-9.44, 3.28, 47.06], [-13.4, 0.42, 47.09], [-11.12, 0.97, 45.6], [-7.07, 2.68, 45.72], [-8.9, 3.24, 45.18], [-5.06, 0.41, 45.18], [-14.84, -0.15, 44.83], [-3.09, -1.84, 44.69], [-5.56, -2.46, 43.53], [-9.32, 0.44, 43.53], [-8.39, 3.24, 43.26], [-4.66, 0.35, 43.24], [-7.08, 1.04, 42.01], [-10.92, 2.5, 42.08], [-5.06, -2.44, 41.6], [-0.96, 0.34, 41.6], [-2.75, -0.38, 41.2], [-6.57, 3.9, 41.1], [-8.97, 3.01, 40.04], [-13.0, 0.42, 40.07], [-4.56, -2.38, 39.69], [-0.52, 0.2, 39.67], [-10.71, 1.22, 38.64], [-6.64, 2.23, 38.72], [-8.3, 3.14, 38.19], [-4.49, 0.31, 38.19], [-6.18, -0.6, 37.74], [-2.34, -1.62, 37.67], [-4.69, -2.64, 36.68], [-8.46, 0.42, 36.71], [-7.65, 3.26, 36.33], [-3.88, 0.2, 36.31], [-6.43, -4.42, 35.28], [-10.0, 2.23, 35.36], [-4.03, -2.51, 34.83], [-8.12, -5.33, 34.83], [-1.64, -0.6, 34.38], [-5.7, -1.62, 34.31], [-7.78, 3.01, 33.33], [-11.82, 0.42, 33.35], [-3.38, -2.38, 32.97], [-15.15, 0.2, 32.95], [-9.55, 1.11, 31.89], [-5.77, -3.48, 31.99], [-7.22, 3.11, 31.43], [-3.39, 0.26, 31.46], [-5.07, -0.68, 31.13], [-8.96, 3.87, 30.94], [-10.9, 2.5, 28.27], [-6.51, 0.54, 29.17], [-6.71, 3.26, 29.55], [-2.96, 0.07, 29.55], [-12.78, 0.36, 28.42], [-9.16, 3.5, 26.98], [-3.46, -1.69, 26.97], [-14.6, 0.36, 27.82], [-0.58, 0.4, 26.98], [-5.32, -2.18, 27.51], [-2.54, -0.42, 25.48], [-7.78, -0.04, 25.07], [-9.71, -2.36, 47.06], [-5.49, 0.42, 47.09], [-3.21, 0.97, 45.6], [-7.34, -2.97, 45.72], [-9.16, -2.4, 45.18], [-12.97, 0.41, 45.18], [-6.93, -0.15, 44.83], [-11.0, -1.84, 44.69], [-5.29, 3.19, 43.53], [-1.41, 0.44, 43.53], [-8.66, -2.4, 43.26], [-12.56, 0.35, 43.24], [-7.34, -4.6, 42.01], [-11.19, -3.15, 42.08], [-4.79, 3.2, 41.6], [-8.87, 0.34, 41.6], [-10.66, -0.38, 41.2], [-6.84, -1.74, 41.1], [-9.24, -2.64, 40.04], [-5.1, 0.42, 40.07], [-12.47, -2.38, 39.69], [-8.43, 0.2, 39.67], [-2.8, 1.22, 38.64], [-6.91, -3.41, 38.72], [-8.57, -2.51, 38.19], [-12.4, 0.31, 38.19], [-14.09, -0.6, 37.74], [-10.25, -1.62, 37.67], [-4.42, 3.01, 36.68], [-8.73, -5.22, 36.71], [-7.92, -2.38, 36.33], [-11.79, 0.2, 36.31], [-6.16, 1.22, 35.28], [-10.27, -3.41, 35.36], [-11.93, -2.51, 34.83], [-7.85, 0.31, 34.83], [-9.55, -0.6, 34.38], [-13.61, -1.62, 34.31], [-8.05, -2.64, 33.33], [-3.91, 0.42, 33.35], [-11.29, -2.38, 32.97], [-7.24, 0.2, 32.95], [-9.86, -4.48, 31.8], [-5.5, 2.31, 31.91], [-7.41, -2.55, 31.47], [-11.26, 0.23, 31.48], [-12.98, -0.61, 31.08], [-9.02, -1.56, 30.96], [-3.73, 2.82, 29.66], [-7.58, -5.22, 29.68], [-6.77, -2.48, 29.63], [-10.66, -0.0, 29.64], [-4.8, -0.09, 26.39], [-9.33, -3.36, 28.97], [-10.9, -2.73, 27.97], [-8.07, 0.35, 27.96], [-9.82, 0.11, 26.87], [-12.49, -2.12, 27.0], [-9.73, -2.67, 26.41], [-13.97, 0.21, 25.95]], "largest_force_eV_per_A": 0.079}, "notes_on_the_results": {"warnings": ["The joined cell has next to no gap in r²SCAN, so the offsets depend on how the states there are filled.", "The joined cell has rearranged, moving an atom of F in XeF₄ by 2.5 Å, and another search could end elsewhere.", "The crystals have begun to react or mix, and the values include that. These atoms have lost at least half of their shortest bonds to their own crystal, and are bonded to the other: 1 F of XeF₄ (from Xe to Cd)."]}, "run_times": ["structure search with the learned potential PET-MAD and D3 (252 atoms): 1,082 s on 16 vCPUs (AMD EPYC).", "r²SCAN+rVV10 potentials and edges of a bulk crystal in our DFT code, 2 runs (4 to 10 atoms): 4 to 11 s each on 16 vCPUs (AMD EPYC).", "HSE06 band edges of a bulk crystal in our DFT code, 2 runs (4 to 10 atoms): 6 to 10 s each on 16 vCPUs (AMD EPYC).", "r²SCAN+rVV10 relaxation of a slab in our DFT code, 3 runs (120 to 252 atoms): 90 to 3,172 s each on 16 vCPUs (AMD EPYC, Intel Xeon).", "r²SCAN+rVV10 single point of a slab in our DFT code, 3 runs (120 to 252 atoms): 73 to 829 s each on 16 vCPUs (Intel Xeon)."]}